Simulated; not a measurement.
{"reaction": "Ir(EtCp)(cod) + AlCl3 → Ir(cod)Cl + Al(EtCp)Cl2", "what": "Exchange of ligands in the gas: EtCp on Ir changes places with Cl on the Al of AlCl3.", "abbreviations": {"EtCp": "ethylcyclopentadienyl, C7H9", "cod": "1,5-cyclooctadiene, C8H12"}, "about": "One reaction of two uncharged molecules in the gas. The first is a precursor for atomic layer or chemical vapour deposition, a fragment of one or the product of its earlier exchanges, and the other a co-reactant, etchant, by-product or radical that it may meet. Such reactions run where doses overlap, and are only analogues of those on a surface. The reaction was listed by rule, so the same pair may react faster in another way, and its molecules may never have been made. Each is taken as a monomer, though some, such as BH3 and many of Al's, dimerise. Formulas show which atoms are joined, and no multiple bonds.", "method": {"program": "PySCF 2.15.1, in Gaussian basis sets with density fitting. Elements beyond Kr have scalar-relativistic core potentials, and lighter ones no relativity.", "search": "The learned potential OrbMol-v2 searched each molecule's shapes, conformers and spins. It sought the path from random guesses with the bonds half made, and by drawing the free molecules together, and followed each saddle down on both sides. Isomers of one complex are taken to interconvert freely.", "structures": "The lowest few forms of each molecule and the lowest path's saddles were relaxed in ωB97X-D3(BJ), in def2-TZVP with def2-SVP on C and H. So were that path's intermediates, and the reactants' complex and the deepest one where the potential binds them by over 34 kJ/mol, in one whole spin. That functional also gave the harmonic vibrations (by finite differences), the dipoles, the Mayer bond orders and the Hirshfeld charges, whose free atoms are spherical, spin-restricted Hartree–Fock ones.", "energies": "Single points on those structures in def2-TZVPD, with no counterpoise correction. ωB97M-V is the main method, and each molecule has the spin that is lowest in it. Open shells are unrestricted, and so is a singlet saddle, pair's complex or molecule with a partly filled d shell, where ωB97X-D3(BJ) finds that lower. Those states were tested for stability only in that functional, from which the others start. The d⁰ molecules of Cr, Ru and Os were tested too, unless a doubt says otherwise, but are taken as open shells only where all four functionals prefer that by 8 kJ/mol or more, since exact exchange favours it. Other singlet molecules are restricted and untested. r²SCAN has no exact exchange, and usually puts barriers too low. Spin–orbit coupling is left out, but for the levels of free O, OH and halogen atoms, which are from separate first-order PBE0 runs in our DFT code.", "thermal_terms": "Ideal gases at 1 bar, of rigid rotors with unscaled harmonic vibrations, each in one conformer. The entropy of modes under about 100 cm⁻¹ is damped by Grimme's formula. All the methods share these terms.", "rates": "Transition-state theory from the free reactants over each saddle, with Eckart's tunnelling. That is in series with their meeting, as hard spheres 5 Å across, and with the products' parting, by detailed balance with such a meeting (or for a single product, with its falling apart at kT/h). They're forward rates, in the limit of high pressure, with any complex in a steady state. An error of 10 kJ/mol changes one eightfold at 300 °C. The shared entropies' error can be tenfold too, and isn't in the spread."}, "known_errors": ["Against measurements on small molecules, ωB97M-V missed three of our five marks. Its reaction enthalpies are off by 7 kJ/mol on average (8%) in 27 cases with no transition metal, which passed, and by 20 (24%) in 14 with one, which missed. Its 16 rates of abstraction are off threefold on average, which passed. Its 12 other rates are off twentyfold, and their changes between like cases by 106%, which missed. The worst are its only two of transition metals: Ti(NMe2)4 with NH3 is ten million times too slow, for no known reason, and Fe(CO)4 with H2, which changes spin, 20,000 times too fast. Its 20 activation energies are off by 7 kJ/mol (42%), which missed. In that order CCSD(T), which lacks that Ti case, is off by 6%, 16%, elevenfold, eightfold and 21%. Four more cases have no calculated rate. Nearly all the rates are of silanes and germanes, and none is of Mo, W, Ru, Rh or Ir, nor of an exchange between centres, a silylation, an addition to an oxo or a transfer of O.", "In 47 random cases with a rate, most of them small, a separate search from other random starts gave one over ten times higher in 1 (2%), by 300,000 times, and over ten times lower in 2.", "DFT refines only the potential's lowest saddle for a stage, unless that fails. "], "molecules": {"Ir(EtCp)(cod)": {"spin": "singlet", "reacting_bonds": ["Ir–C 2.21 Å, order 0.43; summed over that group's 5 donor atoms, 1.95"], "charges_e": ["Ir +0.19"], "dipole_D": 1.19, "symmetry_number": 1}, "AlCl3": {"spin": "singlet", "reacting_bonds": ["Al–Cl 2.07 Å, order 1.27"], "charges_e": ["Al +0.54"], "dipole_D": 0.0, "symmetry_number": 6}, "Ir(cod)Cl": {"spin": "singlet", "reacting_bonds": ["Ir–Cl 2.29 Å, order 0.84"], "charges_e": ["Ir +0.24"], "dipole_D": 4.66, "symmetry_number": 1}, "Al(EtCp)Cl2": {"spin": "singlet", "reacting_bonds": ["Al–C 2.18 Å, order 0.49; summed over that group's 5 donor atoms, 2.16"], "charges_e": ["Al +0.45"], "dipole_D": 4.37, "symmetry_number": 1}}, "reaction_enthalpy_at_298_K_kJ_mol": {"ωB97M-V": 162.3, "PW6B95-D3(BJ)": 141.0, "PBE0-D3(BJ)": 145.8, "r²SCAN-D4": 139.7, "range": "22.6 kJ/mol, 15% of their mean size", "signs": "agree"}, "of_which_zero_point_kJ_mol": -0.5, "reaction_entropy_at_298_K_J_mol_K": 34.5, "ωB97M-V_reaction_free_energy_at_1_bar_kJ_mol": {"100 °C": 149.5, "200 °C": 146.1, "300 °C": 142.7, "400 °C": 139.3}, "paths": [{"whole_spin": "singlet", "tries": 92, "path": "The lowest found. A lower one may exist.", "stages": [{"no_saddle_in_DFT": "The potential has one between the reactants' complex and an intermediate with both the old and the new bonds. DFT converged one from it, but its descents didn't reach those minima.", "electronic_energy_of_the_potentials_saddle_over_the_free_reactants_kJ_mol": {"ωB97M-V": 19.0, "PW6B95-D3(BJ)": 6.9, "PBE0-D3(BJ)": 6.1, "r²SCAN-D4": 0.8, "range": "18.2 kJ/mol, 222% of their mean size", "signs": "too near zero to tell"}}, {"no_saddle_in_DFT": "On the potential the free products can fall together into an intermediate with both the old and the new bonds with no barrier. ωB97X-D3(BJ) single points at 23 places on that approach, from +6 to -205 kJ/mol over those molecules in their lowest spins, rise by 15 kJ/mol, so there may be a barrier of up to about that, but a search from their top found no saddle of this reaction."}], "lowest_complexes_found": [{"what": "the reactants' complex", "enthalpy_over_the_free_reactants_at_298_K_kJ_mol": {"ωB97M-V": -70.1, "PW6B95-D3(BJ)": -73.7, "PBE0-D3(BJ)": -76.8, "r²SCAN-D4": -68.7, "range": "8.1 kJ/mol, 11% of their mean size", "signs": "agree"}, "entropy_at_298_K_J_mol_K": -178.9, "parting": ["Ir–C 2.17 Å, order 0.51; summed over that group's 5 donor atoms, 2.06", "Al–Cl 2.13 Å, order 1.11"], "forming": ["Ir–Cl 4.26 Å, order 0.00", "Al–C 4.61 Å, order 0.00"], "other_bonds_between_the_two": ["C–Al 2.23 Å, order 0.40", "H–Al 2.02 Å, order 0.15", "C–Al 2.60 Å, order 0.16"], "charge_on_the_first_reactants_atoms_e": 0.31}, {"what": "an intermediate with both the old and the new bonds", "enthalpy_over_the_free_reactants_at_298_K_kJ_mol": {"ωB97M-V": -22.3, "PW6B95-D3(BJ)": -32.1, "PBE0-D3(BJ)": -34.2, "r²SCAN-D4": -40.6, "range": "18.3 kJ/mol, 57% of their mean size", "signs": "agree"}, "entropy_at_298_K_J_mol_K": -179.9, "parting": ["Ir–C 2.32 Å, order 0.43; summed over that group's 5 donor atoms, 0.74", "Al–Cl 2.21 Å, order 0.81"], "forming": ["Ir–Cl 2.42 Å, order 0.42", "Al–C 2.02 Å, order 0.71; summed over that group's 5 donor atoms, 0.93"], "charge_on_the_first_reactants_atoms_e": 0.19}]}], "rates": {"no_saddle": "The methods enter only by the reaction's free energy, so their agreement says nothing of the rate's error.", "°C": [100, 200, 300, 400], "log10_rate_constant_cm3_per_molecule_and_s": {"ωB97M-V": [-30.6, -25.8, -22.6, -20.4], "PW6B95-D3(BJ)": [-27.6, -23.4, -20.7, -18.7], "PBE0-D3(BJ)": [-28.3, -24.0, -21.1, -19.1], "r²SCAN-D4": [-27.5, -23.3, -20.5, -18.6], "range": [3.1, 2.5, 2.1, 1.8]}, "ωB97M-V_log10_chance_per_collision": [-21.0, -16.2, -13.1, -10.9], "ωB97M-V_limited_at_300_°C_by": "the products' parting, so this is only a ceiling, and the need to line up can make the real rate far lower"}, "doubts": ["Some of these results are doubtful; see the notes after them."], "notes_on_the_results": {"doubts": ["A stage of the singlet path has no saddle in DFT, and its rate takes that stage to be no bottleneck."]}, "run_times": ["search over shapes, conformers and spins, with the learned potential OrbMol-v2 (37 atoms): 278 s on 16 vCPUs (AMD EPYC).", "ωB97X-D3(BJ) relaxations and vibrations, and single points in four functionals, in PySCF (37 atoms): 11,325 s on 16 vCPUs (AMD EPYC).", "search over shapes, conformers and spins, with the learned potential OrbMol-v2, 3 runs (4 to 22 atoms): 13 to 74 s each on 4 vCPUs (AMD EPYC, Intel Xeon).", "ωB97X-D3(BJ) relaxations and vibrations, and single points in four functionals, in PySCF (4 atoms): 68 s on 4 vCPUs (AMD EPYC).", "ωB97X-D3(BJ) relaxations and vibrations, and single points in four functionals, in PySCF, 2 runs (19 to 22 atoms): 1,727 to 1,912 s each on 8 vCPUs (AMD EPYC).", "search for a reaction's path, with the learned potential OrbMol-v2 (41 atoms): 2,386 s on 16 vCPUs (AMD EPYC).", "ωB97X-D3(BJ) saddle search and vibrations, and single points in four functionals, in PySCF (41 atoms): 59,827 s on 32 vCPUs (AMD EPYC).", "ωB97X-D3(BJ) single points along a path, and a saddle search from its top, in PySCF (41 atoms): 53,518 s on 32 vCPUs (AMD EPYC).", "ωB97X-D3(BJ) relaxation of a complex, its vibrations, and single points in four functionals, in PySCF, 2 runs (41 atoms): 12,419 to 16,032 s each on 32 vCPUs (AMD EPYC)."]}